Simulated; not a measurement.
{"property": "cleavage with guests", "host": "Co", "host_structure": "hcp", "plane": "(0 0 0 1)", "guest": "Ni on Co sites", "coverage": "4.78 per nm², which is 1 in 4 of the plane's own cells", "series": ["The cleavage of hcp Co on (0 0 0 1), with guests on Co sites, 1 in 4 cells", "The cleavage of hcp Co on (0 0 0 1), with Ni on Co sites"], "definition": "The guests lie in an ordered sheet at the cut. The work of separation is the energy to part the crystal at a cut, per unit area, and so is the sum of the two new faces' energies. The rigid one moves the two sides apart with no atom relaxed, and the traction is its slope with the opening. The relaxed work's change for each guest is the guest's energy on the new face less that in the crystal, which is the segregation energy in Rice and Wang's theory of embrittlement. A negative one weakens the crystal. The number of guests is fixed, as in a fast fracture, and every cell is neutral. The relaxed work takes them from their lowest form in the crystal to their lowest on a face, and the rigid one parts the crystal as it has relaxed around them. The rigid values are those of one cut. The cut one layer further along, or one that leaves the guests on the other half, can be weaker. Other defects of the same atoms in the crystal, such as an interstitial guest beside a vacancy, weren't searched, and may be lower. The z axis is the plane's normal, so a slab's upper face is (0 0 0 1).", "method": "PBEsol in VASP 6.6.1 (a patched build), on 32 sites that are 15.9 Å thick, in a cell of 4.91 × 4.91 Å at 60°, with about 12.5 Å of vacuum once they're apart. The learned potential PET-OMat ranked the plane's cuts, of which PBEsol's lowest was taken, and searched the clean faces for a reconstruction in this cell. It then relaxed the guest from the faces' outermost Co sites, and from each sort of Co site in the crystal, in 22 relaxations. PBEsol relaxed the lowest forms, and every value and structure here is DFT's. In the crystal the plane's lattice and the cell's lean were held, and its height relaxed on the coarser mesh, so the traction at no opening isn't quite zero. The guest started from 0.6 μB, which VASP spreads over all its valence electrons, so that its d shell gets under half. Proposed forms in which a layer peels off, or a whole dense plane of a clean face slides onto other sites, were left out, since in a metastable crystal they begin another phase. The slab's middle, with 8 of its atoms, was held as in the crystal. The rest was relaxed on 36 k-points, and the energy is on 81 k-points, with Methfessel–Paxton smearing of 0.16 eV and, where its faces differ, a dipole correction. A relaxation had that only if the slab has a gap and its two vacuum levels differ by over 1 eV. The closed cell has the same points in the plane, and its cut was opened by lengthening its third vector, with fewer points along that as it opens, which can move the curve's tail by up to 3% of the work. All values are from plane waves to 600 eV and the PAW datasets Co_sv_GW and Ni_sv_GW. Stresses were corrected for the basis's Pulay stress. The runs had collinear spin, from a ferromagnetic start. r²SCAN, RPBE and r²SCAN+rVV10 repeated the key energies, and the traction at PBEsol's peak, as single points on its structures, strained to their own lattices, but for r²SCAN+rVV10, which is on r²SCAN's. The other functionals had the starting moments of PBEsol's magnetic states, and tried no others. Bader's charges are from critic2. Neighbours are listed out to 2.98 Å, or to 1.22 times the nearest one's distance if that is more, and gaps are those on the k-mesh. There is no spin–orbit coupling, zero-point motion or temperature.", "known_errors": "On the cases calculated so far, the main method missed its check against published measurements, most of them taken from abstracts or at second hand: against solutes' measured enthalpies of segregation to elements' surfaces, the sign was right in 63 of 69. The size was off by 85% (0.33 eV) at the median of 30, and typically 1.7 times the measured one, and the order was right in 87% of the pairs whose measurements differ by over 30%. In a few tests, a finer k-mesh, a thicker slab or single points in a second code, our DFT code, moved a guest's change in the relaxed work by about 0.01 eV, or under 1% of its cell's work. A harder search of 9 random cases moved none by over 0.01 eV. Those forms are included, but a face, or a guest on a site, may have a lower one too. The changes in the rigid work and the traction depend far more on the guest's form, and on how it lies to the cut: with N in AlN, two equally low forms give the first as 0.0 and −1.0 eV. r²SCAN overstates ferromagnetic metals' moments, so PBEsol is the main method here.", "change_in_the_relaxed_work_eV_per_guest": {"PBEsol": -0.08, "r2SCAN": 0.01, "RPBE": -0.07, "r2SCAN+rVV10": 0.01}, "agreement_on_that_change": "A method is within 0.03 eV of zero, so the sign is unsure. The methods span 0.09 eV, or 212% of their mean size.", "change_in_the_relaxed_work_percent": {"PBEsol": -1.2, "r2SCAN": 0.2, "RPBE": -1.3, "r2SCAN+rVV10": 0.1}, "change_in_the_rigid_work_eV_per_guest": {"PBEsol": -0.08, "r2SCAN": -0.01, "RPBE": -0.08, "r2SCAN+rVV10": -0.01}, "change_in_the_peak_traction_percent": {"PBEsol": -1.2, "r2SCAN": -2.2, "RPBE": -0.7, "r2SCAN+rVV10": -2.0}, "agreement_on_the_traction's_change": "A method is within 1.5 percentage points of zero, so the sign is unsure. The methods span 1.5 percentage points, or 98% of their mean size.", "relaxed_work_of_separation_J_per_m2": {"with_guests": {"PBEsol": 5.01, "r2SCAN": 4.39, "RPBE": 3.75, "r2SCAN+rVV10": 5.08}, "clean": {"PBEsol": 5.07, "r2SCAN": 4.38, "RPBE": 3.8, "r2SCAN+rVV10": 5.07}}, "peak_traction_GPa": {"with_guests": {"PBEsol": 35.9, "r2SCAN": 34.0, "RPBE": 28.7, "r2SCAN+rVV10": 36.1}, "clean": {"PBEsol": 36.3, "r2SCAN": 34.7, "RPBE": 28.9, "r2SCAN+rVV10": 36.9}}, "cut": {"bonds_broken_in_the_cell": "12 Co–Co of 2.44 Å", "outermost_atoms": "4 Co on both faces", "gap_between_its_atomic_planes_ang": 1.98}, "perfect_crystal_PBEsol": {"space_group": "P6_3/mmc (194)", "conventional_cell_to_which_the_indices_refer": {"a_ang": 2.457, "c_ang": 3.969, "gamma": 120.0}, "atoms": [{"element": "Co", "neighbours_ang": "6 Co at 2.439, 6 Co at 2.457", "bader_charge_e": 0.0, "moment_muB": 1.64}]}, "guest_in_the_crystal_PBEsol": {"distance_from_the_cut's_middle_ang": 0.99, "neighbours_ang": "6 Co at 2.442, 6 Co at 2.457", "bader_charge_e": -0.14, "moment_muB": 0.75, "expansion_along_the_normal_on_the_coarser_mesh_ang": 0.01, "that_on_the_finer_mesh_estimated_from_its_remaining_stress_ang": -0.01, "starts_on_the_coarser_mesh": [{"start": "one of the search's, from 0.6 μB on the guest", "ended": "as the one given"}], "structure": {"cell_ang": [[4.915, 0.0, 0.0], [2.457, 4.256, 0.0], [0.0, 0.0, 15.889]], "atoms_ang": ["Co -1.229 -0.708 0.996", "Co -1.229 0.709 2.992", "Co -1.229 -0.710 4.966", "Co -1.229 0.709 6.951", "Co -1.229 -0.710 8.937", "Co -1.229 0.709 10.911", "Co -1.229 -0.708 12.907", "Co -0.001 1.418 0.996", "Co 0.001 2.837 2.973", "Co 0.001 1.419 4.966", "Co -0.002 2.838 6.951", "Co 0.001 1.419 8.937", "Co 0.001 2.837 10.930", "Co -0.001 1.418 12.907", "Co 0.005 2.834 14.896", "Co 1.229 -0.709 0.998", "Co 1.229 0.711 2.973", "Co 1.229 -0.709 4.970", "Co 1.229 0.708 6.951", "Co 1.229 -0.709 8.933", "Co 1.229 0.711 10.930", "Co 1.229 -0.709 12.905", "Co 1.229 0.715 14.896", "Co 2.458 1.418 0.996", "Co 2.456 2.837 2.973", "Co 2.457 1.419 4.966", "Co 2.459 2.838 6.951", "Co 2.457 1.419 8.937", "Co 2.456 2.837 10.930", "Co 2.458 1.418 12.907", "Co 2.452 2.834 14.896", "Ni -1.229 0.709 14.896"]}}, "guest_on_a_face_PBEsol": {"face": "upper", "height_over_the_host's_outermost_atom_ang": 0.03, "neighbours_ang": "3 Co at 2.412, 6 Co at 2.458", "bader_charge_e": -0.16, "moment_muB": 0.75, "work_function_eV": {"upper_face": 5.1, "lower_face": 5.13}, "moment_muB_per_cell": 50.33, "starts_on_the_coarser_mesh": [{"start": "one of the search's, from 0.6 μB on the guest", "ended": "as the one given"}], "structure": {"cell_ang": [[4.915, 0.0, 0.0], [2.457, 4.256, 0.0], [0.0, 0.0, 26.4]], "atoms_ang": ["Co -1.229 -0.710 6.291", "Co -1.229 0.709 8.221", "Co -1.229 -0.710 10.232", "Co -1.229 0.709 12.203", "Co -1.229 -0.710 14.188", "Co -1.229 0.709 16.153", "Co -1.229 -0.706 18.168", "Co 0.000 1.418 6.291", "Co 0.000 2.837 8.219", "Co 0.000 1.418 10.232", "Co 0.000 2.837 12.203", "Co 0.000 1.418 14.188", "Co 0.002 2.836 16.165", "Co -0.003 1.417 18.168", "Co 0.002 2.836 20.088", "Co 1.229 -0.710 6.291", "Co 1.229 0.709 8.219", "Co 1.229 -0.710 10.234", "Co 1.229 0.709 12.203", "Co 1.229 -0.710 14.188", "Co 1.229 0.711 16.165", "Co 1.229 -0.710 18.155", "Co 1.229 0.712 20.088", "Co 2.457 1.418 6.291", "Co 2.457 2.837 8.219", "Co 2.457 1.418 10.232", "Co 2.457 2.837 12.203", "Co 2.457 1.418 14.188", "Co 2.455 2.836 16.165", "Co 2.461 1.417 18.168", "Co 2.455 2.836 20.088", "Ni -1.229 0.709 20.122"]}}, "clean_slab_PBEsol": {"work_function_eV": 5.13, "moment_muB_per_cell": 51.3, "largest_move_from_the_crystal's_sites_ang": 0.04}, "rigid_opening_with_guests_PBEsol": {"columns": ["opening_ang", "energy_J_per_m2", "traction_GPa", "largest_moment_muB"], "rows": ["0 | 0.0 | 0.44 | 1.65", "0.25 | 0.432 | 29.5 | 1.72", "0.45 | 1.097 | 35.7 | 1.74", "0.53 | 1.386 | 35.9 | 1.75", "0.65 | 1.817 | 35.2 | 1.76", "0.9 | 2.642 | 30.2 | 1.77", "1.4 | 3.845 | 17.8 | 1.78", "2.2 | 4.732 | 5.95 | 1.76", "apart | 5.085 | – | 1.75"]}, "rigid_opening_clean_PBEsol": {"columns": ["opening_ang", "energy_J_per_m2", "traction_GPa", "largest_moment_muB"], "rows": ["0 | 0.0 | -0.28 | 1.64", "0.25 | 0.416 | 28.7 | 1.7", "0.45 | 1.076 | 35.7 | 1.74", "0.54 | 1.403 | 36.3 | 1.75", "0.65 | 1.801 | 35.6 | 1.76", "0.9 | 2.638 | 30.7 | 1.77", "1.4 | 3.866 | 18.5 | 1.77", "2.2 | 4.782 | 6.15 | 1.76", "apart | 5.146 | – | 1.75"]}, "run_times": ["PBEsol relaxation of the crystal, in VASP (2 atoms): 621 s on 16 vCPUs (AMD EPYC).", "a search of cuts and their faces on the learned potential PET-OMat (8 atoms): 59 s on 16 vCPUs (Intel Xeon).", "PBEsol relaxation of a slab, in VASP (8 atoms): 302 s on 16 vCPUs (AMD EPYC).", "PBEsol relaxation of a slab, from a shake, in VASP (8 atoms): 1,439 s on 16 vCPUs (AMD EPYC).", "a search of faces in a wider cell on the learned potential PET-OMat (32 atoms): 174 s on 16 vCPUs (AMD EPYC).", "PBEsol relaxation of a slab, in VASP, 2 runs (32 atoms): 1,550 to 2,541 s each on 32 vCPUs (AMD EPYC, Intel Xeon).", "PBEsol relaxation of a slab, from a shake, in VASP (32 atoms): 11,668 s on 32 vCPUs (AMD EPYC).", "a search of a guest's sites on the learned potential PET-OMat (32 atoms): 53 s on 16 vCPUs (AMD EPYC).", "PBEsol single point of the closed cell, in VASP, 3 runs (32 atoms): 987 to 1,560 s each on 32 vCPUs (AMD EPYC, Intel Xeon).", "PBEsol single point of a slab, in VASP, 4 runs (32 atoms): 1,635 to 3,108 s each on 32 vCPUs (AMD EPYC).", "PBEsol single point of a partly opened cut, in VASP, 14 runs (32 atoms): 1,065 to 2,943 s each on 32 vCPUs (AMD EPYC, Intel Xeon).", "r²SCAN relaxation of the crystal, in VASP (2 atoms): 538 s on 16 vCPUs (AMD EPYC).", "r²SCAN single point of the closed cell, in VASP, 2 runs (32 atoms): 1,432 to 2,196 s each on 32 vCPUs (AMD EPYC).", "r²SCAN single point of a slab, in VASP, 4 runs (32 atoms): 1,884 to 3,501 s each on 32 vCPUs (AMD EPYC, Intel Xeon).", "r²SCAN single point of a partly opened cut, in VASP, 2 runs (32 atoms): 2,935 to 3,463 s each on 32 vCPUs (AMD EPYC).", "RPBE relaxation of the crystal, in VASP (2 atoms): 219 s on 16 vCPUs (AMD EPYC).", "RPBE single point of the closed cell, in VASP, 2 runs (32 atoms): 1,320 to 2,088 s each on 32 vCPUs (AMD EPYC).", "RPBE single point of a slab, in VASP, 4 runs (32 atoms): 1,266 to 2,948 s each on 32 vCPUs (AMD EPYC, Intel Xeon).", "RPBE single point of a partly opened cut, in VASP, 2 runs (32 atoms): 1,412 to 1,644 s each on 32 vCPUs (AMD EPYC, Intel Xeon).", "r²SCAN+rVV10 single point of the closed cell, in VASP, 2 runs (32 atoms): 2,152 to 2,436 s each on 32 vCPUs (AMD EPYC, Intel Xeon).", "r²SCAN+rVV10 single point of a slab, in VASP, 4 runs (32 atoms): 2,270 to 3,567 s each on 32 vCPUs (AMD EPYC, Intel Xeon).", "r²SCAN+rVV10 single point of a partly opened cut, in VASP, 2 runs (32 atoms): 2,599 to 3,358 s each on 32 vCPUs (AMD EPYC).", "PBEsol relaxation of the crystal with its guest, in VASP (32 atoms): 2,130 s on 32 vCPUs (AMD EPYC)."]}